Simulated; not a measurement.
{"formula": "Zr3Mn2Ag", "space_group": "P4/mmm", "property": "magnetic ordering temperature, exchange couplings and magnons", "method": {"name": "r²SCAN linear response, with a classical Monte Carlo", "program": "The DFT code and UppASD 6.0.2"}, "notes": ["The spins are turned slightly, with all the electrons free to relax, and the energy is mapped on E = −Σ J e·e over pairs of unit vectors, so a positive J favours parallel spins.", "The Curie–Weiss temperature is much rougher than an ordering temperature, and can have the wrong sign where couplings compete.", "A coupling's neighbours are the number of such pairs that an atom of its first site has, on average.", "An element's sites are numbered as they come in the structure.", "The remaining notes are on the crystal's structure and ground state.", "r²SCAN can give a metal moments that are too large, or that the real one lacks, and can choose the wrong order.", "r²SCAN's large moments on Mn made several metals' volumes over 5% too large in our tests."], "caution": "The crystal's structure or ground state is in some doubt; see the notes after the results.", "structure": {"cell": {"a": 3.11, "c": 11.988}, "sites": [["Zr", "1a", 0, 0, 0], ["Zr", "2g", 0, 0, 0.3234], ["Mn", "2h", 0.5, 0.5, 0.1652], ["Ag", "1d", 0.5, 0.5, 0.5]], "relaxed_in": "r²SCAN", "starting_structure": "a guess, made by putting other elements into a known structure and scaling its cell"}, "values": {"curie_temperature_K": 963, "mean_field_temperature_K": 1250, "curie_weiss_temperature_K": 1250, "model_keeps_the_order": true, "magnon_bandwidth_meV": 367, "spin_wave_stiffness_meV_Å2": 738, "exchange_stiffness_pJ_per_m": 12, "mean_spins_with_what_they_induce_μB": {"Mn": 2.43}, "chief_couplings": [{"pair": "Mn–Mn", "distance_Å": 3.11, "neighbours": 4, "J_meV": 40.7}, {"pair": "Mn–Mn", "distance_Å": 3.96, "neighbours": 1, "J_meV": 29.4}, {"pair": "Mn–Mn", "distance_Å": 4.4, "neighbours": 4, "J_meV": 11.4}, {"pair": "Mn–Mn", "distance_Å": 5.04, "neighbours": 4, "J_meV": 1.9}, {"pair": "Mn–Mn", "distance_Å": 5.92, "neighbours": 4, "J_meV": -4.3}, {"pair": "Mn–Mn", "distance_Å": 6.22, "neighbours": 4, "J_meV": 16.0}, {"pair": "Mn–Mn", "distance_Å": 7.37, "neighbours": 4, "J_meV": 3.7}, {"pair": "Mn–Mn", "distance_Å": 9.15, "neighbours": 4, "J_meV": 0.8}]}, "ground_state": {"method": "r²SCAN", "program": "dft", "energy_above_hull_meV_per_atom": 91, "magnetic_order": "ferrimagnetic", "kind_of_order_is_decided_in_this_method": false}, "notes_on_the_results": {"notes": ["In this calculation it is a metal. The moments on Zr1 (0.78 μB) and Zr2 (0.65 μB) count as induced, and not as spins. Induced moments are by Hirshfeld's partitioning.", "All of one atom's couplings add up to: Mn +322 meV. The model fades them out between 12 and 24 Å, and each sum is of the faded ones, though the chief couplings are given whole.", "In the model this order is stable against every small turn, so no spiral, canting or other order lies lower.", "The magnons are from linear spin-wave theory without anisotropy. Their stiffness is the geometric mean of three principal values that run from 300 to 1200 meV Å². The higher magnons would be broadened by the electrons' spin flips.", "The response is on a k-mesh of 972 points, with a smearing of 0.1 eV.", "A metal's distant couplings converge slowly. In our test on 142 metals of up to 16 atoms, by the force theorem, a k-mesh 1.5 times as fine, with the couplings faded out by 36 Å, changed the mean-field temperature by a median 1%. It changed those stiffnesses and magnon speeds that we would give as values by a median 3%, and one in ten by over 14%, and it reversed the order's stability against small turns in 9 of the metals.", "The remaining notes are on the crystal's structure and ground state.", "The crystal's relaxation moved far from the starting structure.", "The magnetic order is undecided, since the lowest states are too close to rank with confidence."]}, "run_times": {"this_property": ["r²SCAN single point (6 atoms, 144 k-points, spin-polarised, light settings): 8 s on 4 vCPUs (AMD EPYC).", "r²SCAN single point with exchange couplings (6 atoms, 972 k-points, spin-polarised): 9.4 min on 4 vCPUs (Intel Xeon).", "UppASD, classical Heisenberg Monte Carlo temperature scan with the model's ground state and spin waves (2 spins and 968 couplings per cell, supercells of some thousands of spins): 12 min on 2 vCPUs (AMD EPYC).", "Together these used 62 vCPU-minutes."]}}